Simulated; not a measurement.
{"series": "Local modes of Li_Ga–H_i(-1) across hosts", "what_changes": "the host", "about": "These values are gathered from the members' own records, and the series may have further members that aren't given here. A pair of members is compared in the methods that have both. The methods disagree on it if two put it in opposite orders, each by more than any stated margin, and it's otherwise too close to tell if one is within that margin. Signs are counted likewise. A percentage is null where the mean size is within the margin. Agreement between methods doesn't show that they're right.", "quantities": [{"quantity": "the harmonic wavenumber of the highest local vibrational mode of the defect's light atoms and their neighbours, in cm⁻¹", "methods_and_checks": ["Plane-wave PAW DFT in VASP, by finite displacements, in cells of 64 to 224 sites. Each method relaxes the defect itself, on one fixed lattice. A mode counts as local only outside the host's phonon bands, so a defect with none may still vibrate faster than one whose mode lies in a gap between them. Another method's value is for the mode that is highest in r²SCAN, though it may not be that method's own highest. It's r²SCAN's value times their ratio, which may be from a smaller cell or fewer k-points. A small v is a vacancy. For modes of H, r²SCAN passed a check against 43 measured lines, mostly stretches, in Si, Ge, III–V and II–VI compounds and oxides. Taking the anharmonic fundamental where one is given, it was 3.3% off on average and 12% at worst, and its changes between defects in one host were 15% off, with the right sign in all 61 that were over 3%. Ten of those stretches have only a harmonic value, which was 5% too high on average. With the same anharmonic shifts, HSE06 was about 4% off (mostly too high), PBEsol 6% (mostly too low) and RPBE 3%."], "members": [{"member": "wurtzite GaN", "note": "In r²SCAN it lies 380% above the host's phonon bands. The light atom with the largest share is H (94%), which is nearest to N at 1.01 Å and Li at 1.81 Å.", "r²SCAN": 3562.0, "HSE06": 3610.0, "PBEsol": 3430.0, "RPBE": 3527.0}, {"member": "β-Ga₂O₃", "note": "In r²SCAN it lies 353% above the host's phonon bands. The light atom with the largest share is H (94%), which is nearest to O at 0.97 Å.", "r²SCAN": 3666.0, "HSE06": 3745.0, "PBEsol": 3493.0, "RPBE": 3586.0}], "agreement": {"margin": 10.0, "all methods": {"on_each_member's_sign": {"agree": 2, "disagree": 0}, "on_each_pair's_order": {"agree": 1, "disagree": 0}}, "HSE06 against r²SCAN": {"on_each_member's_sign": {"agree": 2, "disagree": 0}, "on_each_pair's_order": {"agree": 1, "disagree": 0}, "mean_difference": 63.5, "mean_absolute_difference_as_percent_of_the_mean_size": 1.8, "mean_absolute_difference_in_changes_between_members_as_percent_of_their_mean_size": 29.8}, "PBEsol against r²SCAN": {"on_each_member's_sign": {"agree": 2, "disagree": 0}, "on_each_pair's_order": {"agree": 1, "disagree": 0}, "mean_difference": -152.0, "mean_absolute_difference_as_percent_of_the_mean_size": 4.2, "mean_absolute_difference_in_changes_between_members_as_percent_of_their_mean_size": 39.4}, "RPBE against r²SCAN": {"on_each_member's_sign": {"agree": 2, "disagree": 0}, "on_each_pair's_order": {"agree": 1, "disagree": 0}, "mean_difference": -57.5, "mean_absolute_difference_as_percent_of_the_mean_size": 1.6, "mean_absolute_difference_in_changes_between_members_as_percent_of_their_mean_size": 43.3}}}]}